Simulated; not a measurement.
{"formula": "Fr4As2S5", "space_group": "Cm", "property": "relaxed structure and formation energy", "method": {"name": "r²SCAN+rVV10", "program": "dft", "known_error": "On compounds with a large volume per atom in our tests, it missed measured formation enthalpies by 0.06 eV per atom and volumes by 1.7% on average."}, "notes": ["A learned potential took the relaxation's first steps, and DFT finished it. No distortion of lower symmetry was looked for, except any that an order of spins or orbitals brings, so the crystal may be unstable against one.", "The values with spin–orbit coupling rest on a further run, with no atom moved. All the others leave it out.", "The hull is built from a list of measured and predicted phases of these elements, in the same method. Most of those were relaxed by a learned potential and then loosely by DFT, which in a few left the potential's cell as it was.", "A label such as Fr1 counts that element's sites, in the structure's order.", "Our list of phases has no other structure of this formula, so none was compared.", "Nearly all the compounds of Fr from which the hull is built are copies of like elements' compounds, so a missing competing phase is likelier than usual.", "Francium has no stable isotope, so this crystal is radioactive.", "The gap in r²SCAN+rVV10 is typically 20 to 30% too narrow, by our tests."], "values": {"formation_energy_eV_per_atom": -0.958, "energy_above_hull_meV_per_atom": 39, "band_gap_eV": 2.32, "gap_is_direct": false, "least_direct_gap_eV": 2.46, "density_g_per_cm3": 4.65, "volume_Å3_per_atom": 39.01, "magnetic_order": "none", "formation_energy_with_spin_orbit_eV_per_atom": -0.96, "band_gap_with_spin_orbit_eV": 2.29, "least_direct_gap_with_spin_orbit_eV": 2.43, "dimensions_of_bonding": 3, "is_polar": true, "nearest_neighbours_Å": {"As–S": 2.22, "Fr–S": 3.42}, "neighbours": {"Fr1": "5 S (2 at 3.50, 1 at 3.64 and 2 at 3.65 Å) and 3 As (1 at 4.19 and 2 at 4.26 Å) [2 more As at 4.96 Å]", "Fr2": "6 S (2 at 3.59, 2 at 3.60 and 2 at 3.87 Å) and 1 As at 3.96 Å", "Fr3": "6 S (2 at 3.51, 2 at 3.62 and 2 at 3.86 Å)", "Fr4": "7 S at 3.42 to 3.71 Å and 1 As at 3.84 Å [1 more As at 3.99 Å]", "As1 and As2": "3 S at 2.22 to 2.36 Å and 2 Fr at 3.84 to 4.19 Å", "S1": "2 As at 2.31 and 2.36 Å (115° apart) and 2 Fr at 3.42 and 3.64 Å", "S2": "1 As at 2.22 Å and 5 Fr at 3.50 to 3.62 Å", "S3": "1 As at 2.22 Å and 6 Fr at 3.56 to 3.87 Å"}, "lowest_mixture_of_other_formulas": [{"formula": "Fr3AsS4", "space_group": "Pnma", "share_of_atoms": 0.727, "formation_energy_eV_per_atom": -1.056, "structure_is_by_analogy": true}, {"formula": "Fr3AsS3", "space_group": "P2_13", "share_of_atoms": 0.212, "formation_energy_eV_per_atom": -1.079, "structure_is_by_analogy": true}, {"formula": "As", "share_of_atoms": 0.061}], "energy_above_that_mixture_meV_per_atom": 39}, "structure": {"cell": {"a": 11.673, "b": 8.036, "c": 9.474, "beta": 105.07}, "sites": [["Fr", "2a", 0, 0, 0], ["Fr", "2a", 0.1529, 0, 0.5765], ["Fr", "2a", 0.3872, 0, 0.3143], ["Fr", "2a", 0.7194, 0, 0.6168], ["As", "2a", 0.476, 0, 0.8452], ["As", "2a", 0.7284, 0, 0.2148], ["S", "2a", 0.6813, 0, 0.9623], ["S", "4b", 0.1374, 0.2799, 0.2757], ["S", "4b", 0.46, 0.2133, 0.6927]], "relaxed_in": "r²SCAN+rVV10", "before_relaxation": {"source": "a guess, made by putting other elements into another crystal's structure, with its cell estimated from like compounds, by learned potentials and a fit to DFT's volumes", "space_group": "Cm", "cell": {"a": 11.797, "b": 8.104, "c": 9.605, "beta": 104.18}, "sites": [["Fr", "2a", 0, 0, 0], ["Fr", "2a", 0.1539, 0, 0.575], ["Fr", "2a", 0.3918, 0, 0.3191], ["Fr", "2a", 0.7188, 0, 0.6122], ["As", "2a", 0.4737, 0, 0.8427], ["As", "2a", 0.7328, 0, 0.2092], ["S", "2a", 0.6804, 0, 0.9563], ["S", "4b", 0.1417, 0.2784, 0.2747], ["S", "4b", 0.4591, 0.2161, 0.6901]]}}, "notes_on_the_results": {"notes": ["Through its 3 S, each As shares a corner with 1 As (As–S–As 115°). That count leaves out Fr.", "The formation energy is relative to bcc Fr (a calculated form, as the solid has never been made), grey As and orthorhombic S₈.", "The relaxed crystal is itself among the listed phases, one built by analogy with a form of Cs₄As₂S₅.", "No moments survive from a start with parallel spins.", "The band gap is indirect, from the zone-boundary point k = (0.5, 0.5, 0) to a point near k = (0.66, 0, 0.33). The least direct gap lies at a point near k = (0.61, 0, −0.58). Here k is in the reciprocal axes of the conventional cell."]}, "run_times": {"relaxation_and_ground_state": ["The learned potential PET-MAD, first guess at the structure, which DFT may not use (11 atoms): 8 s on 4 vCPUs (Intel Xeon).", "r²SCAN+rVV10 single point, 2 runs (11 atoms): 65 s (18 k-points) and 2.9 min (24 k-points, spin-polarised) on 4 vCPUs (Intel Xeon).", "r²SCAN+rVV10 relaxation, 2 runs (11 atoms): 79 s (96 k-points, 2 steps) and 3.5 min (24 k-points, 14 steps) on 16 vCPUs (Intel Xeon).", "r²SCAN+rVV10 single point with band energies, 2 runs (11 atoms, 24 k-points): 52 s (bands at 44 k-points) and 61 s (bands at 63 k-points) on 16 vCPUs (Intel Xeon).", "r²SCAN+rVV10 single point with band energies (11 atoms, 24 k-points, bands at 11 k-points): 87 s on 4 vCPUs (Intel Xeon).", "r²SCAN+rVV10+SOC single point with band energies (11 atoms, 18 k-points, bands at 11 k-points): 87 s on 16 vCPUs (Intel Xeon).", "Together these used 2.5 vCPU-hours."]}}